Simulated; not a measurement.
{"reaction": "MoO(NH2)3Cl + NH3 → MoO(NH2)4 + HCl", "what": "Protolysis in the gas: the NH2 of NH3 takes the place of Cl on Mo, and that leaves with its H.", "about": "One reaction of two uncharged molecules in the gas. The first is a precursor for atomic layer or chemical vapour deposition, a fragment of one or the product of its earlier exchanges, and the other a co-reactant, etchant, by-product or radical that it may meet. Such reactions run where doses overlap, and are only analogues of those on a surface. The reaction was listed by rule, so the same pair may react faster in another way, and its molecules may never have been made. Each is taken as a monomer, though some, such as BH3 and many of Al's, dimerise. Formulas show which atoms are joined, and no multiple bonds.", "method": {"program": "PySCF 2.15.1, in Gaussian basis sets with density fitting. Elements beyond Kr have scalar-relativistic core potentials, and lighter ones no relativity.", "search": "The learned potential OrbMol-v2 searched each molecule's shapes, conformers and spins. It sought the path from random guesses with the bonds half made, and by drawing the free molecules together, and followed each saddle down on both sides. Isomers of one complex are taken to interconvert freely.", "structures": "The lowest few forms of each molecule and the lowest path's saddles were relaxed in ωB97X-D3(BJ), in def2-TZVP with def2-SVP on C and H. So were that path's intermediates, and the reactants' complex and the deepest one where the potential binds them by over 34 kJ/mol, in one whole spin. That functional also gave the harmonic vibrations (by finite differences), the dipoles, the Mayer bond orders and the Hirshfeld charges, whose free atoms are spherical, spin-restricted Hartree–Fock ones.", "energies": "Single points on those structures in def2-TZVPD, with no counterpoise correction. ωB97M-V is the main method, and each molecule has the spin that is lowest in it. Open shells are unrestricted, and so is a singlet saddle, pair's complex or molecule with a partly filled d shell, where ωB97X-D3(BJ) finds that lower. Those states were tested for stability only in that functional, from which the others start. The d⁰ molecules of Cr, Ru and Os were tested too, unless a doubt says otherwise, but are taken as open shells only where all four functionals prefer that by 8 kJ/mol or more, since exact exchange favours it. Other singlet molecules are restricted and untested. r²SCAN has no exact exchange, and usually puts barriers too low. Spin–orbit coupling is left out, but for the levels of free O, OH and halogen atoms, which are from separate first-order PBE0 runs in our DFT code.", "CCSD(T)": "On restricted Hartree–Fock orbitals with a frozen core, in def2-TZVPP, plus MP2's change on going to def2-QZVPP. It isn't extrapolated to a complete basis. Transition metals' outer s and p shells, and the d shells of Ga to Br and In to I, are correlated in these valence bases with no counterpoise correction, which overbinds their saddles and complexes (by up to 26 kJ/mol, or 39%, in a few tests in MP2).", "thermal_terms": "Ideal gases at 1 bar, of rigid rotors with unscaled harmonic vibrations, each in one conformer. The entropy of modes under about 100 cm⁻¹ is damped by Grimme's formula. All the methods share these terms.", "rates": "Transition-state theory from the free reactants over each saddle, with Eckart's tunnelling. That is in series with their meeting, as hard spheres 5 Å across, and with the products' parting, by detailed balance with such a meeting (or for a single product, with its falling apart at kT/h). They're forward rates, in the limit of high pressure, with any complex in a steady state. An error of 10 kJ/mol changes one eightfold at 300 °C. The shared entropies' error can be tenfold too, and isn't in the spread."}, "known_errors": ["Against measurements on small molecules, ωB97M-V missed three of our five marks. Its reaction enthalpies are off by 7 kJ/mol on average (8%) in 27 cases with no transition metal, which passed, and by 20 (24%) in 14 with one, which missed. Its 16 rates of abstraction are off threefold on average, which passed. Its 12 other rates are off twentyfold, and their changes between like cases by 106%, which missed. The worst are its only two of transition metals: Ti(NMe2)4 with NH3 is ten million times too slow, for no known reason, and Fe(CO)4 with H2, which changes spin, 20,000 times too fast. Its 20 activation energies are off by 7 kJ/mol (42%), which missed. In that order CCSD(T), which lacks that Ti case, is off by 6%, 16%, elevenfold, eightfold and 21%. Four more cases have no calculated rate. Nearly all the rates are of silanes and germanes, and none is of Mo, W, Ru, Rh or Ir, nor of an exchange between centres, a silylation, an addition to an oxo or a transfer of O.", "In 47 random cases with a rate, most of them small, a separate search from other random starts gave one over ten times higher in 1 (2%), by 300,000 times, and over ten times lower in 2.", "DFT refines only the potential's lowest saddle for a stage, unless that fails. "], "molecules": {"MoO(NH2)3Cl": {"spin": "singlet", "reacting_bonds": ["Mo–Cl 2.49 Å, order 0.84"], "charges_e": ["Mo +0.90"], "dipole_D": 2.7, "symmetry_number": 3}, "NH3": {"spin": "singlet", "reacting_bonds": ["H–N 1.01 Å, order 1.00"], "dipole_D": 1.7, "symmetry_number": 3}, "MoO(NH2)4": {"spin": "singlet", "reacting_bonds": ["Mo–N 1.96 Å, order 1.10"], "charges_e": ["Mo +0.91"], "dipole_D": 1.86, "symmetry_number": 2}, "HCl": {"spin": "singlet", "reacting_bonds": ["H–Cl 1.28 Å, order 0.99"], "dipole_D": 1.26, "symmetry_number": 1}}, "reaction_enthalpy_at_298_K_kJ_mol": {"ωB97M-V": 101.8, "PW6B95-D3(BJ)": 101.8, "PBE0-D3(BJ)": 99.2, "r²SCAN-D4": 97.4, "CCSD(T)": 98.2, "range": "4.4 kJ/mol, 4% of their mean size", "signs": "agree"}, "of_which_zero_point_kJ_mol": -8.6, "reaction_entropy_at_298_K_J_mol_K": 0.3, "ωB97M-V_reaction_free_energy_at_1_bar_kJ_mol": {"100 °C": 101.7, "200 °C": 101.6, "300 °C": 101.2, "400 °C": 100.7}, "paths": [{"whole_spin": "singlet", "tries": 200, "path": "The lowest that one search found. A lower one may exist.", "another_search": "Those tries were in two searches, of which the other gave a path that DFT didn't confirm whole.", "stages": [{"no_barrier": "On the potential the free products can fall together into the reactants' complex with no barrier. ωB97X-D3(BJ) single points at 19 places on that approach, from +23 to -145 kJ/mol over those molecules in their lowest spins, show none over 4 kJ/mol, though one between two of them wouldn't show, and that functional and basis tend to bind more than ωB97M-V does."}], "lowest_complexes_found": [{"what": "the reactants' complex", "enthalpy_over_the_free_reactants_at_298_K_kJ_mol": {"ωB97M-V": -25.1, "PW6B95-D3(BJ)": -29.9, "PBE0-D3(BJ)": -32.7, "r²SCAN-D4": -36.4, "range": "11.3 kJ/mol, 36% of their mean size", "signs": "agree"}, "entropy_at_298_K_J_mol_K": -137.8, "parting": ["Mo–Cl 2.55 Å, order 0.75", "H–N 1.02 Å, order 0.95"], "forming": ["Mo–N 2.35 Å, order 0.39", "H–Cl 2.46 Å, order 0.06"], "charge_on_the_first_reactants_atoms_e": -0.18}, {"what": "an intermediate that of the reacting bonds has only the old H–N and the new Mo–N, off the path that was found", "enthalpy_over_the_free_reactants_at_298_K_kJ_mol": {"ωB97M-V": 23.7, "PW6B95-D3(BJ)": 27.2, "PBE0-D3(BJ)": 16.9, "r²SCAN-D4": 18.6, "range": "10.3 kJ/mol, 48% of their mean size", "signs": "agree"}, "entropy_at_298_K_J_mol_K": -140.0, "parting": ["Mo–Cl 3.81 Å, order 0.07", "H–N 1.05 Å, order 0.87"], "forming": ["Mo–N 2.37 Å, order 0.44", "H–Cl 2.02 Å, order 0.26"], "charge_on_the_first_reactants_atoms_e": -0.13}]}], "rates": {"no_saddle": "The methods enter only by the reaction's free energy, so their agreement says nothing of the rate's error.", "°C": [100, 200, 300, 400], "log10_rate_constant_cm3_per_molecule_and_s": {"ωB97M-V": [-23.6, -20.6, -18.5, -17.1], "PW6B95-D3(BJ)": [-23.6, -20.6, -18.5, -17.1], "PBE0-D3(BJ)": [-23.3, -20.3, -18.3, -16.9], "r²SCAN-D4": [-23.0, -20.1, -18.1, -16.7], "CCSD(T)": [-23.1, -20.2, -18.2, -16.8], "range": [0.6, 0.5, 0.4, 0.4]}, "ωB97M-V_log10_chance_per_collision": [-14.4, -11.4, -9.4, -8.0], "ωB97M-V_limited_at_300_°C_by": "the products' parting, so this is only a ceiling, and the need to line up can make the real rate far lower"}, "run_times": ["search over shapes, conformers and spins, with the learned potential OrbMol-v2, 4 runs (2 to 14 atoms): 10 to 56 s each on 4 vCPUs (AMD EPYC, Intel Xeon).", "ωB97X-D3(BJ) relaxations and vibrations, and single points in four functionals, in PySCF, 2 runs (12 to 14 atoms): 708 to 1,979 s each on 8 vCPUs (AMD EPYC).", "ωB97X-D3(BJ) relaxations and vibrations, and single points in four functionals, in PySCF, 2 runs (2 to 4 atoms): 8 to 16 s each on 4 vCPUs (AMD EPYC).", "search for a reaction's path, with the learned potential OrbMol-v2, 2 runs (16 atoms): 538 to 691 s each on 16 vCPUs (AMD EPYC).", "ωB97X-D3(BJ) saddle search and vibrations, and single points in four functionals, in PySCF, 2 runs (16 atoms): 1,567 to 10,017 s each on 8 vCPUs (AMD EPYC).", "ωB97X-D3(BJ) relaxation of a complex, its vibrations, and single points in four functionals, in PySCF, 3 runs (16 atoms): 1,566 to 1,992 s each on 8 vCPUs (AMD EPYC).", "CCSD(T) in a triple-zeta basis, and MP2 in that and a quadruple-zeta one, in PySCF (16 atoms): 2,526 s on 32 vCPUs (AMD EPYC).", "ωB97X-D3(BJ) single points along a path, in PySCF (16 atoms): 264 s on 8 vCPUs (Intel Xeon).", "CCSD(T) in a triple-zeta basis, and MP2 in that and a quadruple-zeta one, in PySCF, 2 runs (12 to 14 atoms): 1,488 to 1,794 s each on 16 vCPUs (AMD EPYC).", "CCSD(T) in a triple-zeta basis, and MP2 in that and a quadruple-zeta one, in PySCF, 2 runs (2 to 4 atoms): 4 to 8 s each on 4 vCPUs (AMD EPYC)."]}